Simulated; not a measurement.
{"formula": "La2Ge9", "space_group": "Pmmn", "property": "orbital make-up of the electronic states", "method": {"name": "r²SCAN, with Löwdin's projections of the states", "program": "our DFT code", "known_error": "In our tests on 61 crystals, our DFT code and VASP agreed within 0.05 eV on a centre and 1 point on a share nine times in ten, but another choice of orbitals often changes a share by 10 to 60% of itself, and typically moves a centre by 0.1 eV, or by 0.3 for an early metal's d and 0.7 for a metal's p."}, "notes": ["Our DFT code projects the states on free atoms' orbitals, made orthogonal by Löwdin's method, and our own script averages over energy, so counts and shares are approximate.", "A shell's centre is the mean energy of the middle 80% of its filled states, over all its element's atoms, and its marks are the means around their 10% and 90% points. Its count includes its share of the bonds, so a formally empty shell has one too.", "Energies are from the Fermi level, and states are counted down to −12 eV, or −17 for La 5d, Ge 4s and Ge 4p. A shell may have gaps between its marks, so its centre is a mean and needn't be a level. Weight in a distant band can pull a mark far out, and the centre too.", "Densities of states are of both spins, and are converged to about 5%, except beside narrow peaks and in dips. Those at the Fermi level are averaged over about 0.1 eV, so beside a steep edge they take in its tail.", "The rest of the states lies in shells that aren't named, such as most elements' outer s, or in no orbital, as between the atoms. Most metals' empty p shells aren't projected on, so their neighbours' counts and shares take in part of that weight.", "The d shell of La is wide enough to take in part of the neighbours' states, so its weight in the filled states and at the Fermi level can be too high.", "The f shell of La is empty in the free atom, so its count is mixed in from other states, and its weight in the filled states and at the Fermi level depends much on the projection."], "values": {"filled_shells": {"La 5d": {"electrons_per_atom": 2.2, "centre_eV": -2.66, "lower_mark_eV": -8.6, "upper_mark_eV": -0.5}, "La 4f": {"electrons_per_atom": 0.2, "centre_eV": -1.41, "lower_mark_eV": -5.5, "upper_mark_eV": -0.2}, "Ge 4s": {"electrons_per_atom": 1.4, "centre_eV": -8.23, "lower_mark_eV": -11.2, "upper_mark_eV": -3.5}, "Ge 4p": {"electrons_per_atom": 2.6, "centre_eV": -3.13, "lower_mark_eV": -8.7, "upper_mark_eV": -0.8}}, "states_at_the_fermi_level_per_eV_per_atom": 0.3, "mean_states_per_eV_per_atom_in_ranges_from_the_fermi_level": {"−1.5 to 0 eV": 0.46, "−0.3 to 0 eV": 0.32, "0 to 0.3 eV": 0.3, "0 to 1.5 eV": 0.32}, "shares_at_the_fermi_level_percent": {"Ge 4p": 60, "La 5d": 21, "Ge 4s": 10, "La 4f": 6, "the rest": 3}, "states_at_the_fermi_level_per_eV_per_atom_of_its_element": {"La 5d": 0.35, "La 4f": 0.11, "Ge 4s": 0.038, "Ge 4p": 0.22}}, "structure": {"origin_choice": 2, "cell": {"a": 3.982, "b": 9.844, "c": 12.573}, "sites": [["La", "2a", 0.25, 0.25, 0.1174], ["La", "2a", 0.25, 0.25, 0.6273], ["Ge", "2a", 0.25, 0.25, 0.8713], ["Ge", "4e", 0.25, 0.5598, 0.231], ["Ge", "4e", 0.25, 0.5725, 0.5221], ["Ge", "4e", 0.25, 0.5766, 0.0311], ["Ge", "4e", 0.25, 0.5889, 0.718]], "relaxed_in": "r²SCAN", "starting_structure": "a guess, made by putting other elements into another crystal's structure, and relaxing or resizing it with learned potentials"}, "ground_state": {"method": "r²SCAN", "program": "our DFT code", "energy_above_hull_meV_per_atom": 73, "magnetic_order": "none"}, "notes_on_the_results": {"notes": ["Within 1.5 eV of the Fermi level the density of states, per eV and atom and averaged over about 0.1 eV, is highest (0.64) at the lower end of that range. Within 1.5 eV of the Fermi level it is lowest (0.26) at +0.60 eV."]}, "run_times": {"this_property": ["Our DFT code, r²SCAN single point with density of states (22 atoms, 108 k-points, 714-point k-mesh for the density of states): 3.6 min on 16 vCPUs (Intel Xeon)."]}}